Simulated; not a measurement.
{"what": "One F atom of 5 eV hits Si(100)-(2×1), with one Br on each dimer atom, along the normal, as an ion from a plasma would", "aimed_at": "a point 0.1 Å from the highest Si atom", "series": "Other records change one of the energy, the projectile, the angle, the aim and the surface.", "method": "Born–Oppenheimer dynamics on r²SCAN forces from plane-wave PAW DFT in VASP, at a cutoff of 400 eV, with the PAW files Si_GW, H_GW, Br_GW and F_GW_new, the Γ point, Gaussian smearing of 0.08 eV and no dipole correction. Our script moved the atoms by velocity Verlet, with a varying time step. The slab was relaxed in r²SCAN, to forces of 0.04 eV/Å, and starts at rest, with no thermal or zero-point motion. The F arrives as a neutral atom with 5 eV far from the surface, and stands for an ion that has been neutralised on its way in. It starts spin-polarised, and the total spin is free to change. The atoms at the slab's back are on weak springs, with friction and a mass of at least 16 daltons, so that they take up the shock as a deep solid would. Atoms over 6.1 Å to the side of the first contact have a weaker friction, which takes up what would have spread sideways, unless the projectile has touched them or they're off their sites. Spin-polarised states are tried as atoms come loose. They're also tried every 70 steps while a bond is broken. If a trial's state is lower, and the atom or group that gains the moment is loose, that gets the difference back as motion, having been pulled back by too high a state. Otherwise the difference is lost. Whatever comes clear of the slab is taken out of the cell, and its energy is corrected for the rest of its way by calculating it and the slab apart. The run ends 60 fs after the last atom had 1 eV or was on its way out, or at a limit of time or steps. It goes on for up to 510 fs after the hardest collision while a halogen, or a projectile heavier than He, is driven in and most of the energy is potential, since it may then rebound. This one first stopped at 184 fs, and was continued in case a displaced atom had been slow only at its turning point. If a bond has changed, an atom other than H is over 2 Å from its place, or the slab has gained or lost an atom, it's then relaxed with its back held, which is a sudden quench.", "surface": "The slab was cut from the bulk crystal, with 7 atomic layers and an H-capped back. The lowest 2 layers and their H are held. For this impact it was repeated sideways, to 2 times the area and thickened by 2.7 Å of its crystal. The cell is Si₁₄₄Br₁₆H₃₂, over 236 Å², and 13.7 Å thick. Here only 64 atoms count as its back, and the rest are free.", "known_errors": "This is one trajectory, and no yield or mean. The first collision changes smoothly with the aim and the energy, but what leaves and what damage stays can change wholly with a shift of a few tenths of an Å, as a real surface's vibrations would bring. The surface is undamaged, where one under a plasma is soon disordered. The electrons stay in their ground state, so an ion's neutralisation energy and any heating of the electrons are left out. The usual cells' sizes and frictions were tested with the learned potential NEP89 and a ZBL repulsion, on 780 impacts of Ar at 25 to 75 eV on 13 surfaces, against cells of about 800 to 1,500 atoms, which for the amorphous ones were wider but no deeper. The projectile's fate was the same in 97%, and the energy that it kept differed by a mean 0.4% of the impact's. Where either cell lost an atom off its top, both lost as many in about 70%. The counts of broken bonds differed by 28% of their mean. This sort of impact hasn't been checked against measurements.", "depths": "Depths count down from the host's top, which is the highest atom of its own elements in the slab at rest, outside any loose molecule, and are negative above that. Bonds are judged by distance.", "first_atoms_near_the_line_of_flight_in_r²SCAN": [{"atom": "Br", "depth_Å": -2.1, "off_the_line_by_Å": 0.77, "bonded_to": "1 Si", "its_shortest_bond_Å": 2.22, "Bader_charge_e": -0.65}, {"atom": "Si", "depth_Å": 0.01, "off_the_line_by_Å": 0.1, "bonded_to": "3 Si and 1 Br", "its_shortest_bond_Å": 2.22, "Bader_charge_e": 0.57}, {"atom": "Si", "depth_Å": 1.21, "off_the_line_by_Å": 1.95, "bonded_to": "4 Si", "its_shortest_bond_Å": 2.35}, {"atom": "Si", "depth_Å": 4.02, "off_the_line_by_Å": 1.17, "bonded_to": "4 Si", "its_shortest_bond_Å": 2.33}], "outcome_in_r²SCAN": "The F is reflected, and keeps 2.42 eV (48.4% of its energy). Nothing else leaves within 541 fs. No bond is left broken or new.", "the_trajectory_in_r²SCAN": {"fs": 541, "steps": 220, "the_projectile's_greatest_depth_Å": -3.18, "its_closest_approaches_Å": {"Br": 1.49, "Si": 3.25}, "what_came_clear": [{"what": "F", "through": "the top", "clear_after_fs": 119, "kinetic_energy_far_away_eV": 2.42, "degrees_from_the_normal": 57, "turned_by_degrees": 123, "cost_of_the_rest_of_its_way_when_taken_out_eV": 0.48}], "greatest_kinetic_energy_of_one_of_the_slab's_atoms_eV": {"Si": {"in_the_trajectory": 0.09, "from_a_head-on_collision_of_two_free_atoms": 4.81}, "Br": {"in_the_trajectory": 1.97, "from_a_head-on_collision_of_two_free_atoms": 3.1}}, "where_the_energy_is_at_the_end_eV": {"the_motion_of_all_that_left": 2.42, "the_motion_of_all_that_stayed": 1.53, "potential_energy": 0.69, "taken_up_by_friction": 0.37, "lost_by_the_total's_error": -0.03}, "some_steps": {"columns": ["fs", "the projectile's depth, Å", "its kinetic energy, eV", "its nearest atom, Å", "the slab's kinetic energy, eV", "the potential energy, eV"], "rows": [[1.2, -5.41, 5.45, "Br 3.40", 0.0, -0.45], [9.7, -4.78, 5.54, "Br 2.79", 0.0, -0.55], [18.0, -4.15, 5.71, "Br 2.20", 0.01, -0.68], [26.5, -3.53, 4.16, "Br 1.64", 0.03, 0.82], [31.2, -3.28, 1.86, "Br 1.49", 0.41, 2.79], [40.4, -3.19, 3.18, "Br 1.85", 1.95, -0.14], [51.2, -3.27, 3.33, "Br 2.32", 2.06, -0.36], [62.0, -3.37, 3.18, "Br 1.91", 2.03, -0.2], [73.6, -3.6, 2.76, "Br 1.81", 2.08, 0.16], [85.1, -4.0, 3.13, "Br 2.16", 2.07, -0.17], [107.8, -4.84, 2.95, "Br 3.17", 1.75, 0.35], [119.3, -5.25, 2.9, "Br 3.73", 1.55, 0.6], [160.3, null, null, null, 0.87, 1.75], [538.3, null, null, null, 1.57, 0.67]]}}, "the_hardest_collision": {"about": "The step with the greatest force on the projectile, before anything had left. Its potential energy counts from the slab at rest and the projectile far away, and is a single point in each method on r²SCAN's structures. ", "fs": 31.2, "depth_Å": -3.28, "nearest_atom": "Br", "distance_Å": 1.49, "r²SCAN_force_eV_per_Å": 17.9, "the_projectile's_kinetic_energy_eV": 1.86, "potential_energy_eV": {"r²SCAN": 2.8, "r²SCAN+rVV10": 2.73, "PBEsol": 2.02, "RPBE": 2.93}, "the_methods'_spread": "0.91 eV, which is 18% of the impact's energy"}, "starting_structure": {"about": "36 atoms at and beneath the first contact, relaxed in r²SCAN. All places are in Cartesian Å, with x and y from the aim, and z from the host's top. The line of flight crosses x = y = 0 at z = -0.01.", "cell": [[10.872, 10.872, 0.0], [-10.872, 10.872, 0.0], [0.0, 0.0, 27.7]], "r²SCAN_gap_on_these_k-points_eV": 1.2, "atoms": ["Br -0.61 0.48 2.10", "Br 2.13 -2.26 2.10", "Br 2.12 3.19 2.10", "Br -3.32 -2.24 2.10", "Br -3.31 3.18 2.10", "Br 4.85 0.46 2.10", "Br -0.59 -4.98 2.10", "Si -0.09 -0.03 -0.01", "Si 1.61 -1.74 0.00", "Si 2.62 2.68 -0.01", "Si -2.81 -2.75 -0.01", "Si 4.33 0.98 0.00", "Si -1.10 -4.46 0.00", "Si -3.82 3.69 0.00", "Si 3.41 -0.82 -1.20", "Si 0.69 -3.54 -1.20", "Si -2.02 4.61 -1.20", "Si -4.74 1.90 -1.20", "Si 0.83 1.76 -1.21", "Si -1.89 -0.96 -1.21", "Si 3.55 4.48 -1.21", "Si -4.61 -3.67 -1.21", "Si -0.60 3.19 -2.45", "Si -3.32 0.47 -2.45", "Si 4.84 -2.25 -2.45", "Si 2.12 -4.96 -2.45", "Si 2.12 0.47 -2.69", "Si -0.59 -2.25 -2.69", "Si -1.96 1.83 -3.84", "Si 0.76 4.55 -3.84", "Si -4.67 -0.89 -3.84", "Si 3.48 1.83 -4.02", "Si -1.95 -3.61 -4.02", "Si 0.76 -0.89 -4.02", "Si -0.62 0.49 -5.29", "Si 2.15 -2.28 -5.29"]}, "run_times": ["r²SCAN relaxation in VASP (192 atoms): 1,240 s on 32 vCPUs (AMD EPYC).", "single points of a free atom or molecule in VASP, in several spin states (r²SCAN) (1 atoms): 80 s on 16 vCPUs (AMD EPYC).", "a leg of a r²SCAN trajectory in VASP, 9 runs (193 atoms): 1,615 to 11,178 s each on 32 vCPUs (AMD EPYC, Intel Xeon).", "r²SCAN relaxation in VASP, after an impact (192 atoms): 1,396 s on 32 vCPUs (AMD EPYC).", "single points in VASP (r²SCAN, r²SCAN+rVV10, PBEsol, RPBE), 2 runs (192 to 193 atoms): 563 to 2,160 s each on 32 vCPUs (AMD EPYC).", "single points of a free atom or molecule in VASP, in several spin states (r²SCAN, r²SCAN+rVV10, PBEsol, RPBE) (1 atoms): 267 s on 16 vCPUs (AMD EPYC).", "r²SCAN single point in VASP, with Bader's charges by critic2 (192 atoms): 284 s on 32 vCPUs (AMD EPYC)."]}